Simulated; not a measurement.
{"series": "Selective deposition: Ru(acac)₃ [tris(acetylacetonato)ruthenium] on a layer of each inhibitor on bare Ru(0001)", "what_changes": "the inhibitor", "about": "These values are gathered from the members' own records, and the series may have further members that aren't given here. A pair of members is compared in the methods that have both. The methods disagree on it if two put it in opposite orders, each by more than any stated margin, and it's otherwise too close to tell if one is within that margin. Signs are counted likewise. A percentage is null where the mean size is within the margin. Agreement between methods doesn't show that they're right.", "quantities": [{"quantity": "the whole precursor's adsorption energy on the full layer, in eV", "methods_and_checks": ["Plane-wave PAW DFT on slabs in the DFT code. Learned potentials proposed the structures, r²SCAN+rVV10 converged them, and any other method is a single point on those. Energies have no zero-point terms. Each member has the fastest of its searched reactions, by transition-state theory at 250 °C and 10 Pa, so the sort can change along the series. A product can fall back until its by-product leaves, or until a further step uses it up, which is assumed to take a second. An H atom that splits off an arriving molecule on a metal is assumed not to return. The layer is one packing in a small periodic cell, on an ideal slab, and a missing molecule repeats in every cell. A real layer has a range of gaps, and boundaries and dirt, and can spread aside to make room. A co-reactant can also change it, as by hydrolysing a silane's remaining ligands. So these numbers don't say whether a real film grows. No barrier in a layer has been checked against a measurement. Forty cases on layers were searched again, from another seed and with twice the effort. In r²SCAN+rVV10, 76 bound states moved by 0.06 eV on average (5% of the binding), and three were lower by 0.2 to 0.9 eV. 126 reactions' tops moved by 0.15 eV (13% of their mean distance from the gas's level): 12 were lower by 0.2 to 1.3 eV, and 14 higher by 0.2 to 1.0. So the fastest rate at 250 °C moved over a hundredfold on 17 of 75 faces. Both searches share their potentials and their rules for sites, and can miss the same path. These are calculated steps on ideal slabs, and no forecast of whether or where a film grows, even where the methods agree. A rule that we built on such steps called 22 of 50 published cases of selective deposition rightly (44%), where always saying “no selectivity” gets 25."], "members": [{"member": "AcOH [acetic acid]", "r²SCAN+rVV10": -0.62, "rev-vdW-DF2": -0.57, "optB88-vdW": -0.87}, {"member": "BuSH [butanethiol]", "r²SCAN+rVV10": -0.77, "rev-vdW-DF2": -0.7, "optB88-vdW": -1.03}, {"member": "SiMe₂(NMe₂)₂ [bis(dimethylamino)dimethylsilane]", "r²SCAN+rVV10": -1.09, "rev-vdW-DF2": -0.95, "optB88-vdW": -1.43}, {"member": "aniline", "note": "It binds more strongly beyond a barrier to its entry.", "r²SCAN+rVV10": -1.06, "rev-vdW-DF2": -0.88, "optB88-vdW": -1.26}]}, {"quantity": "the energy of the fastest reaction's top on the full layer, from the reactants, in eV", "methods_and_checks": ["Plane-wave PAW DFT on slabs in the DFT code. Learned potentials proposed the structures, r²SCAN+rVV10 converged them, and any other method is a single point on those. Energies have no zero-point terms. Each member has the fastest of its searched reactions, by transition-state theory at 250 °C and 10 Pa, so the sort can change along the series. A product can fall back until its by-product leaves, or until a further step uses it up, which is assumed to take a second. An H atom that splits off an arriving molecule on a metal is assumed not to return. The layer is one packing in a small periodic cell, on an ideal slab, and a missing molecule repeats in every cell. A real layer has a range of gaps, and boundaries and dirt, and can spread aside to make room. A co-reactant can also change it, as by hydrolysing a silane's remaining ligands. So these numbers don't say whether a real film grows. No barrier in a layer has been checked against a measurement. Forty cases on layers were searched again, from another seed and with twice the effort. In r²SCAN+rVV10, 76 bound states moved by 0.06 eV on average (5% of the binding), and three were lower by 0.2 to 0.9 eV. 126 reactions' tops moved by 0.15 eV (13% of their mean distance from the gas's level): 12 were lower by 0.2 to 1.3 eV, and 14 higher by 0.2 to 1.0. So the fastest rate at 250 °C moved over a hundredfold on 17 of 75 faces. Both searches share their potentials and their rules for sites, and can miss the same path. These are calculated steps on ideal slabs, and no forecast of whether or where a film grows, even where the methods agree. A rule that we built on such steps called 22 of 50 published cases of selective deposition rightly (44%), where always saying “no selectivity” gets 25."], "members": [{"member": "AcOH [acetic acid]", "note": "Ru(acac)₃ → C₁₅H₂₀O₆Ru* + H*, by C–H scission. Its product has a RuC₁₅H₂₀O₆ with no bond to the face or the layer. Whether that would stay wasn't calculated. Somewhere on its path inhibitors have moved across the face, with no barrier calculated for that.", "r²SCAN+rVV10": 2.28, "rev-vdW-DF2": 2.36, "optB88-vdW": 2.01}, {"member": "BuSH [butanethiol]", "note": "Ru(acac)₃ → C₁₅H₂₀O₆Ru* + H*, by C–H scission. Its top is a constrained structure, and no saddle.", "r²SCAN+rVV10": 3.6, "rev-vdW-DF2": 3.71, "optB88-vdW": 2.99}, {"member": "SiMe₂(NMe₂)₂ [bis(dimethylamino)dimethylsilane]", "note": "Ru(acac)₃ → C₁₅H₂₀O₆Ru* + H*, by C–H scission.", "r²SCAN+rVV10": -0.23, "rev-vdW-DF2": -0.04, "optB88-vdW": -0.46}, {"member": "aniline", "note": "Ru(acac)₃ → C₁₅H₂₀O₆Ru* + H*, by C–H scission. Its top is a constrained structure, and no saddle.", "r²SCAN+rVV10": -0.65, "rev-vdW-DF2": -0.48, "optB88-vdW": -0.79}]}, {"quantity": "the whole precursor's adsorption energy on the layer with one molecule missing, in eV", "methods_and_checks": ["Plane-wave PAW DFT on slabs in the DFT code. Learned potentials proposed the structures, r²SCAN+rVV10 converged them, and any other method is a single point on those. Energies have no zero-point terms. Each member has the fastest of its searched reactions, by transition-state theory at 250 °C and 10 Pa, so the sort can change along the series. A product can fall back until its by-product leaves, or until a further step uses it up, which is assumed to take a second. An H atom that splits off an arriving molecule on a metal is assumed not to return. The layer is one packing in a small periodic cell, on an ideal slab, and a missing molecule repeats in every cell. A real layer has a range of gaps, and boundaries and dirt, and can spread aside to make room. A co-reactant can also change it, as by hydrolysing a silane's remaining ligands. So these numbers don't say whether a real film grows. No barrier in a layer has been checked against a measurement. Forty cases on layers were searched again, from another seed and with twice the effort. In r²SCAN+rVV10, 76 bound states moved by 0.06 eV on average (5% of the binding), and three were lower by 0.2 to 0.9 eV. 126 reactions' tops moved by 0.15 eV (13% of their mean distance from the gas's level): 12 were lower by 0.2 to 1.3 eV, and 14 higher by 0.2 to 1.0. So the fastest rate at 250 °C moved over a hundredfold on 17 of 75 faces. Both searches share their potentials and their rules for sites, and can miss the same path. These are calculated steps on ideal slabs, and no forecast of whether or where a film grows, even where the methods agree. A rule that we built on such steps called 22 of 50 published cases of selective deposition rightly (44%), where always saying “no selectivity” gets 25."], "members": [{"member": "AcOH [acetic acid]", "r²SCAN+rVV10": -1.12, "rev-vdW-DF2": -0.94, "optB88-vdW": -1.38}, {"member": "BuSH [butanethiol]", "r²SCAN+rVV10": -0.91, "rev-vdW-DF2": -0.81, "optB88-vdW": -1.34}, {"member": "SiMe₂(NMe₂)₂ [bis(dimethylamino)dimethylsilane]", "note": "It binds more strongly beyond a barrier to its entry.", "r²SCAN+rVV10": -1.33, "rev-vdW-DF2": -1.19, "optB88-vdW": -1.56}, {"member": "aniline", "r²SCAN+rVV10": -3.16, "rev-vdW-DF2": -2.55, "optB88-vdW": -2.72}]}, {"quantity": "the energy of the fastest reaction's top on the layer with one molecule missing, from the reactants, in eV", "methods_and_checks": ["Plane-wave PAW DFT on slabs in the DFT code. Learned potentials proposed the structures, r²SCAN+rVV10 converged them, and any other method is a single point on those. Energies have no zero-point terms. Each member has the fastest of its searched reactions, by transition-state theory at 250 °C and 10 Pa, so the sort can change along the series. A product can fall back until its by-product leaves, or until a further step uses it up, which is assumed to take a second. An H atom that splits off an arriving molecule on a metal is assumed not to return. The layer is one packing in a small periodic cell, on an ideal slab, and a missing molecule repeats in every cell. A real layer has a range of gaps, and boundaries and dirt, and can spread aside to make room. A co-reactant can also change it, as by hydrolysing a silane's remaining ligands. So these numbers don't say whether a real film grows. No barrier in a layer has been checked against a measurement. Forty cases on layers were searched again, from another seed and with twice the effort. In r²SCAN+rVV10, 76 bound states moved by 0.06 eV on average (5% of the binding), and three were lower by 0.2 to 0.9 eV. 126 reactions' tops moved by 0.15 eV (13% of their mean distance from the gas's level): 12 were lower by 0.2 to 1.3 eV, and 14 higher by 0.2 to 1.0. So the fastest rate at 250 °C moved over a hundredfold on 17 of 75 faces. Both searches share their potentials and their rules for sites, and can miss the same path. These are calculated steps on ideal slabs, and no forecast of whether or where a film grows, even where the methods agree. A rule that we built on such steps called 22 of 50 published cases of selective deposition rightly (44%), where always saying “no selectivity” gets 25."], "members": [{"member": "AcOH [acetic acid]", "note": "Ru(acac)₃ → C₁₅H₂₀O₆Ru* + H*, by C–H scission.", "r²SCAN+rVV10": 0.27, "rev-vdW-DF2": 0.58, "optB88-vdW": 0.22}, {"member": "BuSH [butanethiol]", "note": "Ru(acac)₃ → C₁₅H₂₀O₆Ru* + H*, by C–H scission. Its product has a RuC₁₅H₂₀O₆ with no bond to the face or the layer. Whether that would stay wasn't calculated.", "r²SCAN+rVV10": 0.86, "rev-vdW-DF2": 1.08, "optB88-vdW": 0.52}, {"member": "SiMe₂(NMe₂)₂ [bis(dimethylamino)dimethylsilane]", "note": "Ru(acac)₃ → C₁₅H₂₀O₆Ru* + H*, by C–H scission. Its top is a constrained structure, and no saddle.", "r²SCAN+rVV10": -0.54, "rev-vdW-DF2": -0.21, "optB88-vdW": -0.6}, {"member": "aniline", "note": "Ru(acac)₃ → Ru(acac)₂* + acac*.", "r²SCAN+rVV10": -2.18, "rev-vdW-DF2": -1.65, "optB88-vdW": -1.91}]}]}